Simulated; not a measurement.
{"material": "Pm-3m Pd₃Sn(111) on R-3m Ge₄As₂Te₇(0001)", "family": "metals on semiconductors and insulators", "design": {"substrate": "Ge4As2Te7", "film": "Pd3Sn", "fit": 1}, "method": "One abrupt interface between two stoichiometric slabs in vacuum, at 0 K, with the film strained to the substrate. Indices are on the axes of each space group's standard setting. Each crystal was relaxed beforehand in r²SCAN+rVV10 in VASP. The learned potential PET-MAD ranked its faces and endings, and with D3 chose the arrangement, and but for magnetic metals and some other magnets set the film's thinning and inner displacements and each slab's far face, which DFT holds as they are. r²SCAN+rVV10 in our DFT code (PAW, 480 eV, dipole correction) relaxed up to 6 Å on each side of the interface, and the same atoms of each slab alone, for up to three pairs of endings. The values are those of the pair with the highest work of separation less the cost of its two cuts, which is the potential's. Band edges are those of the unstrained bulk crystals in HSE06, plus any spin–orbit shift, lined up by the atoms' potentials in each slab's middle, and followed to the interface along any field there. The spin–orbit shifts of Ge₄As₂Te₇ are HSE06's own, on that build. They're how far the whole zone's edges move, against the mean potential, when the coupling is turned on.", "check_against_measurements": {"summary": "The barriers were compared with published measurements on 249 pairs, whatever face was measured and with a pair's two barriers related by its measured gap, and were 0.45 eV off for electrons and 0.53 for holes (root mean square), with the largest misses on wide gaps. Their differences between two substrates under one metal beat predicting none, though for electrons only narrowly without the gaps of over 5 eV, but those between two metals on one substrate didn't: they were 0.44 eV off against 0.38, though 70% of those measured at 0.2 eV or more had the right sign. The works were compared with those of 62 pairs, mostly from liquid drops on ceramics or glass and then raised by 28% (the median by which the solid metals' calculated surface energies exceed their liquids' measured surface tensions), and were 0.76 J/m² too high on average, most of all on nitrides, SiC and diamond, and their differences were worse than predicting none (1.04 against 0.54 J/m²). The dipole is unchecked. Where two metals' barriers were calculated to differ by 0.65 eV or more, the measured difference was typically a third of that, so a ranking of metals is the calculation's, and may not hold in real contacts. The 25 electron barriers that were calculated at 0.6 eV or less, with 1.5 eV or more for holes, were 0.5 eV too low on average. About a fifth of the library was added after this comparison: most of its magnets, ordered alloys and semimetals, every crystal of over 24 atoms, and those with Pr, Nd or a noble gas. Eleven electron barriers with those metals, seven of them Cr's, were then 0.77 eV off, or 0.43 without Cr on BN, which was 2.2 eV too low. Three more were stopped unfinished.", "properties": {"electron barrier": {"bar": "missed, with an error in a change of substrate of 0.63 eV, against a bar of 0.40 and 1.31 for predicting no change", "least_change_taken_as_resolved": "0.65 eV"}, "hole barrier": {"bar": "missed, with an error in a change of substrate of 0.80 eV, against a bar of 0.40 and 1.71 for predicting no change", "least_change_taken_as_resolved": "0.8 eV"}}, "failed": {"a barrier's change between two metals on one substrate": "an error of 0.44 eV, against a bar of 0.40 and 0.38 for predicting no change", "work of separation": "an error in a change of 1.04 J/m², against a bar of 0.45 and 0.54 for predicting no change"}}, "known_limit": "Against measurements of liquid metals on crystals with a gap, this method's works of separation did worse than predicting no change. They are those of ideal, clean faces, and can be many times the measured ones, above all on diamond, SiC and nitrides. Our DFT code often warns that a k-mesh, which is shifted off Γ, lacks the crystal's symmetry. For 107 bulk crystals with that warning, the HSE06 gaps were within 0.1 eV of VASP's. Its effect on the slabs is untested.", "warnings": ["Nothing tests how far the two crystals would react in time, or whether this interface could be grown. Other faces, endings or oxygen contents can give very different values."], "caution": "Some of these results are doubtful; see the notes after them.", "substrate": {"formula": "Ge4As2Te7", "space_group": "R-3m", "lattice_lengths_A": [4.142, 4.142, 70.963], "face": "(0001)", "cells_in_the_ending": 1, "outer_planes_before_relaxing": "Te, As at 1.5 Å", "on_the_relaxed_bare_face": "each element's outermost atom lies at a depth of 0.0 Å for Te, 1.5 Å for As and 5.0 Å for Ge", "hse06_gap_eV": 0.12, "r2scan_rvv10_gap_without_spin_orbit_coupling_eV": 0.11, "spin_orbit_coupling_included": true, "bare_ionisation_energy_eV": 4.47, "bare_electron_affinity_eV": 4.35}, "film": {"formula": "Pd3Sn", "space_group": "Pm-3m", "lattice_lengths_A": [3.993, 3.993, 3.993], "face": "(111)", "cells_in_the_ending": 1, "outer_planes_before_relaxing": "Pd₃Sn, Pd₃Sn at 2.3 Å", "on_the_relaxed_bare_face": "each element's outermost atom lies at a depth of 0.0 Å for Sn and 0.1 Å for Pd", "note": "The lattice lengths are the unstrained crystal's, and the bare levels the strained film's.", "bare_work_function_eV": 4.84}, "fit": "4 cells of Pd₃Sn(111) on 7 of Ge₄As₂Te₇(0001), with [1-10] along [41-50], in 104.0 Å² and 171 atoms; the film is strained by −3.0% and −3.0% in the plane and +2.6% along its normal", "values": {"electron_barrier_eV": 0.05, "hole_barrier_eV": 0.07, "work_of_separation_J_per_m2": 1.09, "shortest_distance_across_A": 2.64, "interface_dipole_eV": 0.44}, "standard_errors": {"electron_barrier_eV": 0.2, "hole_barrier_eV": 0.2, "interface_dipole_eV": 0.2}, "definitions": {"electron_barrier_eV": "The substrate's conduction edge less the Fermi level.", "hole_barrier_eV": "The Fermi level less the substrate's valence edge.", "work_of_separation_J_per_m2": "The energy to part the interface into two relaxed slabs, with the film still strained.", "shortest_distance_across_A": "The shortest distance between an atom of the substrate and one of the film.", "interface_dipole_eV": "How far joining raises the film's levels against the substrate's, from where a common vacuum level puts them.", "standard_errors": "Rough allowances for tied endings, a field in a slab, charge in r²SCAN's bands or a semimetal's gap on the k-mesh. They aren't statistical, and leave out the method's own error."}, "search": ["the learned potential PET-MAD, with D3's dispersion, relaxed 32 placings, and has a work of separation of 1.14 J/m² for this one", "Ge₄As₂Te₇ ends, before relaxing and in one cell of its face, in Te, As at 1.5 Å", "Pd₃Sn ends, before relaxing and in one cell of its face, in Pd₃Sn, Pd₃Sn at 2.3 Å"], "other_endings": [], "bonding": "shortest distance across 2.64 Å (Pd–Te, the film's atom first); contacts within 1.17 times their covalent radii and 0.7 Å of both atoms' shortest: Pd–Te 14.4 per nm² at 2.64–3.22 Å, Sn–Te 2.9 per nm² at 3.10–3.11 Å", "structure": {"cell_A": [[-2.071, 10.762, 0.0], [-8.285, -7.175, 0.0], [0.0, 0.0, 46.08]], "symbols": "Te As Te Ge Te Ge Te Ge Te Ge Te As Te Te As Te Ge Te Ge Te Ge Te Ge Te As Te Te As Te Ge Te Ge Te Ge Te Ge Te As Te Te As Te Ge Te Ge Te Ge Te Ge Te As Te Te As Te Ge Te Ge Te Ge Te Ge Te As Te Te As Te Ge Te Ge Te Ge Te Ge Te As Te Te As Te Ge Te Ge Te Ge Te Ge Te As Te Pd Pd Pd Sn Pd Pd Pd Sn Pd Pd Pd Sn Pd Pd Pd Sn Pd Pd Pd Sn Pd Pd Pd Sn Pd Pd Pd Sn Pd Pd Pd Sn Pd Pd Pd Sn Pd Pd Pd Sn Pd Pd Pd Sn Pd Pd Pd Sn Pd Pd Pd Sn Pd Pd Pd Sn Pd Pd Pd Sn Pd Pd Pd Sn Pd Pd Pd Sn Pd Pd Pd Sn Pd Pd Pd Sn Pd Pd Pd Sn", "substrate_atoms": 91, "positions_from_the_learned_potential_A": [[-4.14, 7.18, 6.7], [-6.21, -1.2, 8.23], [-4.14, -2.39, 10.07], [-6.21, -3.59, 11.73], [-6.21, -1.2, 13.53], [-4.14, -2.39, 15.24], [-6.21, -3.59, 17.0], [-6.21, -1.2, 18.76], [-4.14, -2.39, 20.48], [-4.14, -0.0, 22.27], [-6.18, -1.22, 23.94], [-4.15, -2.45, 25.77], [-8.05, -0.16, 27.36], [-4.14, 0.0, 6.7], [-8.28, 2.39, 8.23], [-6.21, 1.2, 10.07], [-8.28, 0.0, 11.73], [-8.28, 2.39, 13.53], [-6.21, 1.2, 15.24], [-8.28, 0.0, 17.0], [-8.28, 2.39, 18.76], [-6.21, 1.2, 20.48], [-6.21, 3.59, 22.27], [-8.33, 2.38, 23.94], [-6.23, 1.19, 25.72], [-0.09, -0.03, 27.31], [-10.35, 3.59, 6.7], [-4.14, 2.39, 8.23], [-2.07, 1.2, 10.07], [-4.14, 0.0, 11.73], [-4.14, 2.39, 13.53], [-2.07, 1.2, 15.24], [-4.14, 0.0, 17.0], [-4.14, 2.39, 18.76], [-2.07, 1.2, 20.48], [-2.07, 3.59, 22.27], [-4.14, 2.43, 23.94], [-2.13, 1.31, 25.74], [-6.47, 3.46, 27.35], [-2.07, 3.59, 6.7], [-6.21, 5.98, 8.23], [-4.14, 4.78, 10.07], [-6.21, 3.59, 11.73], [-6.21, 5.98, 13.53], [-4.14, 4.78, 15.24], [-6.21, 3.59, 17.0], [-6.21, 5.98, 18.76], [-4.14, 4.78, 20.48], [-4.14, 7.17, 22.27], [-6.21, 6.01, 23.99], [-4.09, 4.81, 25.77], [-6.14, -3.64, 27.31], [-6.21, 3.59, 6.7], [-8.28, -4.78, 8.23], [-8.28, 4.78, 10.07], [-10.36, 3.59, 11.73], [-8.28, -4.78, 13.53], [-8.28, 4.78, 15.24], [0.0, 0.0, 17.0], [-8.28, -4.78, 18.76], [-8.28, 4.78, 20.48], [-6.21, -3.59, 22.27], [-8.29, -4.78, 23.9], [-8.37, 4.67, 25.74], [-2.07, 3.67, 27.3], [-6.21, -3.59, 6.7], [-2.07, 5.98, 8.23], [-8.28, -2.39, 10.07], [-2.07, 3.59, 11.73], [-2.07, 5.98, 13.53], [-8.28, -2.39, 15.24], [-2.07, 3.59, 17.0], [-2.07, 5.98, 18.76], [-8.28, -2.39, 20.48], [-8.28, -0.0, 22.27], [-2.1, 5.97, 24.0], [-8.16, -2.41, 25.75], [-4.14, 7.19, 27.53], [-8.28, 0.0, 6.7], [-2.07, -1.2, 8.23], [-2.07, 8.37, 10.07], [-4.14, 7.17, 11.73], [-2.07, -1.2, 13.53], [-2.07, 8.37, 15.24], [-4.14, 7.17, 17.0], [-2.07, -1.2, 18.76], [-2.07, 8.37, 20.48], [-0.0, -0.0, 22.27], [-2.05, -1.21, 23.99], [-2.13, 8.4, 25.77], [-4.14, 0.3, 27.34], [-5.16, 0.03, 39.22], [-5.68, 2.73, 39.23], [-7.75, 0.93, 39.23], [-8.27, 3.62, 39.38], [-7.24, 2.43, 36.93], [-6.72, -0.27, 36.92], [-4.64, 1.53, 36.92], [-4.13, -1.16, 36.95], [-7.24, -5.94, 34.59], [-8.79, 2.13, 34.59], [-6.72, 3.92, 34.59], [-6.2, 1.23, 34.59], [-5.18, 0.03, 32.22], [-5.67, 2.71, 32.22], [-7.75, 0.95, 32.22], [-8.26, 3.63, 32.18], [-7.23, 2.43, 29.79], [-6.73, -0.26, 29.79], [-4.65, 1.52, 29.77], [-9.34, 0.68, 30.02], [-6.2, 5.41, 39.22], [-4.64, -2.65, 39.23], [-6.72, -4.45, 39.23], [-7.23, -1.76, 39.38], [-6.21, -2.95, 36.93], [-7.76, 5.11, 36.92], [-5.68, 6.92, 36.92], [-5.16, 4.22, 36.95], [-8.27, -0.56, 34.59], [-7.75, -3.25, 34.59], [-5.68, -1.46, 34.59], [-5.16, -4.15, 34.59], [-6.2, 5.42, 32.25], [-4.65, -2.68, 32.26], [-6.71, -4.45, 32.25], [-7.24, -1.75, 32.19], [-6.19, -2.97, 29.86], [-7.74, 5.11, 29.86], [-5.68, 6.87, 29.82], [-8.27, -4.75, 30.01], [-1.02, 3.62, 39.22], [-1.54, 6.31, 39.23], [-3.61, 4.52, 39.23], [-4.13, 7.21, 39.38], [-3.1, 6.02, 36.93], [-2.58, 3.32, 36.92], [-8.78, -2.05, 36.92], [-8.27, -4.75, 36.95], [-3.09, -2.36, 34.59], [-4.65, 5.72, 34.59], [-2.58, 7.51, 34.59], [-2.06, 4.82, 34.59], [-1.02, 3.63, 32.25], [-1.54, 6.32, 32.25], [-3.59, 4.53, 32.26], [-4.13, 7.21, 32.19], [-3.06, 6.04, 29.82], [-2.57, 3.34, 29.86], [-8.79, -2.04, 29.85], [-5.11, 4.23, 30.02], [-2.05, 9.0, 39.22], [-0.5, 0.93, 39.23], [-2.57, -0.86, 39.23], [-3.09, 1.83, 39.38], [-2.06, 0.64, 36.93], [-3.61, 8.7, 36.92], [-9.82, 3.33, 36.92], [-9.31, 0.63, 36.95], [-4.13, 3.03, 34.59], [-3.61, 0.34, 34.59], [-1.54, 2.13, 34.59], [-1.02, -0.56, 34.59], [-2.07, 9.02, 32.26], [-0.5, 0.93, 32.26], [-2.58, -0.87, 32.25], [-3.1, 1.82, 32.19], [-2.07, 0.63, 29.88], [-3.65, 8.72, 29.81], [-9.85, 3.33, 29.86], [-4.15, -1.21, 30.02]], "relaxed_positions_A": [[-4.14, 7.18, 6.7], [-6.21, -1.2, 8.23], [-4.14, -2.39, 10.07], [-6.21, -3.59, 11.73], [-6.21, -1.2, 13.53], [-4.14, -2.39, 15.24], [-6.21, -3.59, 17.0], [-6.21, -1.2, 18.76], [-4.14, -2.39, 20.48], [-4.14, 0.0, 22.27], [-6.18, -1.21, 23.95], [-4.13, -2.5, 25.75], [-8.01, -0.28, 27.43], [-4.14, 0.0, 6.7], [-8.28, 2.39, 8.23], [-6.21, 1.2, 10.07], [-8.28, 0.0, 11.73], [-8.28, 2.39, 13.53], [-6.21, 1.2, 15.24], [-8.28, 0.0, 17.0], [-8.28, 2.39, 18.76], [-6.21, 1.2, 20.48], [-6.21, 3.59, 22.27], [-8.33, 2.37, 23.94], [-6.22, 1.19, 25.84], [-0.14, -0.02, 27.32], [-10.35, 3.59, 6.7], [-4.14, 2.39, 8.23], [-2.07, 1.2, 10.07], [-4.14, 0.0, 11.73], [-4.14, 2.39, 13.53], [-2.07, 1.2, 15.24], [-4.14, 0.0, 17.0], [-4.14, 2.39, 18.76], [-2.07, 1.2, 20.48], [-2.07, 3.59, 22.27], [-4.16, 2.43, 23.95], [-2.1, 1.39, 25.77], [-6.57, 3.48, 27.43], [-2.07, 3.59, 6.7], [-6.21, 5.98, 8.23], [-4.14, 4.78, 10.07], [-6.21, 3.59, 11.73], [-6.21, 5.98, 13.53], [-4.14, 4.78, 15.24], [-6.21, 3.59, 17.0], [-6.21, 5.98, 18.76], [-4.14, 4.78, 20.48], [-4.14, 7.17, 22.27], [-6.22, 6.02, 23.98], [-4.04, 4.85, 25.77], [-6.11, -3.69, 27.33], [-6.21, 3.59, 6.7], [-8.28, -4.78, 8.23], [-8.28, 4.78, 10.07], [-10.36, 3.59, 11.73], [-8.28, -4.78, 13.53], [-8.28, 4.78, 15.24], [0.0, 0.0, 17.0], [-8.28, -4.78, 18.76], [-8.28, 4.78, 20.48], [-6.21, -3.59, 22.27], [-8.29, -4.79, 23.83], [-8.41, 4.66, 25.78], [-2.03, 3.73, 27.33], [-6.21, -3.59, 6.7], [-2.07, 5.98, 8.23], [-8.28, -2.39, 10.07], [-2.07, 3.59, 11.73], [-2.07, 5.98, 13.53], [-8.28, -2.39, 15.24], [-2.07, 3.59, 17.0], [-2.07, 5.98, 18.76], [-8.28, -2.39, 20.48], [-8.28, 0.0, 22.27], [-2.11, 5.96, 23.99], [-8.1, -2.45, 25.77], [-4.13, 7.19, 27.52], [-8.28, 0.0, 6.7], [-2.07, -1.2, 8.23], [-2.07, 8.37, 10.07], [-4.14, 7.17, 11.73], [-2.07, -1.2, 13.53], [-2.07, 8.37, 15.24], [-4.14, 7.17, 17.0], [-2.07, -1.2, 18.76], [-2.07, 8.37, 20.48], [0.0, 0.0, 22.27], [-2.05, -1.21, 23.98], [-2.16, 8.43, 25.78], [-4.05, 0.37, 27.41], [-5.16, 0.05, 39.24], [-5.68, 2.74, 39.25], [-7.75, 0.94, 39.25], [-8.27, 3.64, 39.41], [-7.24, 2.45, 36.95], [-6.72, -0.26, 36.95], [-4.64, 1.55, 36.95], [-4.13, -1.15, 36.97], [-7.23, -5.93, 34.61], [-8.79, 2.14, 34.61], [-6.72, 3.93, 34.61], [-6.2, 1.24, 34.61], [-5.18, 0.04, 32.23], [-5.67, 2.71, 32.24], [-7.74, 0.96, 32.24], [-8.27, 3.63, 32.24], [-7.24, 2.42, 29.84], [-6.72, -0.27, 29.83], [-4.66, 1.52, 29.82], [-9.35, 0.67, 30.07], [-6.2, 5.43, 39.24], [-4.64, -2.64, 39.25], [-6.72, -4.44, 39.25], [-7.23, -1.74, 39.41], [-6.21, -2.93, 36.95], [-7.75, 5.12, 36.95], [-5.67, 6.93, 36.95], [-5.16, 4.23, 36.97], [-8.27, -0.55, 34.61], [-7.75, -3.24, 34.61], [-5.68, -1.45, 34.61], [-5.16, -4.14, 34.61], [-6.2, 5.42, 32.24], [-4.65, -2.69, 32.27], [-6.71, -4.46, 32.26], [-7.24, -1.75, 32.25], [-6.21, -2.99, 29.88], [-7.73, 5.11, 29.78], [-5.68, 6.88, 29.79], [-8.28, -4.76, 30.06], [-1.02, 3.63, 39.24], [-1.54, 6.33, 39.25], [-3.61, 4.53, 39.25], [-4.13, 7.22, 39.41], [-3.1, 6.03, 36.95], [-2.58, 3.33, 36.95], [-8.78, -2.04, 36.95], [-8.27, -4.73, 36.97], [-3.09, -2.34, 34.61], [-4.65, 5.73, 34.61], [-2.57, 7.52, 34.61], [-2.06, 4.83, 34.61], [-1.01, 3.65, 32.26], [-1.54, 6.32, 32.25], [-3.59, 4.54, 32.27], [-4.13, 7.22, 32.25], [-3.08, 6.02, 29.79], [-2.56, 3.33, 29.88], [-8.8, -2.04, 29.8], [-5.11, 4.22, 30.06], [-2.05, 9.01, 39.24], [-0.5, 0.95, 39.25], [-2.57, -0.85, 39.25], [-3.09, 1.84, 39.41], [-2.06, 0.65, 36.95], [-3.61, 8.71, 36.95], [-9.82, 3.34, 36.95], [-9.31, 0.65, 36.97], [-4.13, 3.04, 34.61], [-3.61, 0.35, 34.61], [-1.54, 2.14, 34.61], [-1.02, -0.55, 34.61], [-2.08, 9.02, 32.27], [-0.53, 0.93, 32.26], [-2.58, -0.86, 32.24], [-3.09, 1.83, 32.25], [-2.08, 0.61, 29.81], [-3.64, 8.71, 29.78], [-9.85, 3.33, 29.88], [-4.15, -1.22, 30.06]], "largest_force_eV_per_A": 0.041}, "notes_on_the_results": {"warnings": ["Spin–orbit coupling may close or invert Ge₄As₂Te₇'s gap, so its edges may be out by a few tenths of an eV.", "The Fermi level has reached r²SCAN's own conduction band, whose carriers hold it back, so the barriers are less sure. The edges are read just behind the relaxed atoms.", "The comparison with measurements had no search of the whole zone, and took every spin–orbit shift from r²SCAN, so it doesn't test how the edges of Ge₄As₂Te₇ are found here."]}, "run_times": ["structure search with the learned potential PET-MAD and D3 (171 atoms): 144 s on 16 vCPUs (Intel Xeon).", "r²SCAN+rVV10 potentials and edges of a bulk crystal in our DFT code (13 atoms): 8 s on 16 vCPUs (AMD EPYC).", "HSE06 band edges of a bulk crystal in our DFT code (13 atoms): 43 s on 16 vCPUs (AMD EPYC).", "r²SCAN+rVV10 relaxation of a slab in our DFT code, 3 runs (80 to 171 atoms): 80 to 699 s each on 16 vCPUs (AMD EPYC).", "r²SCAN+rVV10 single point of a slab in our DFT code (171 atoms): 338 s on 60 vCPUs (AMD EPYC).", "r²SCAN+rVV10 single point of a slab in our DFT code, 2 runs (80 to 91 atoms): 77 to 89 s each on 16 vCPUs (AMD EPYC).", "HSE06 band edges of Ge₄As₂Te₇, at listed points and over the zone, in our DFT code (13 atoms): 103 s on 16 vCPUs (AMD EPYC).", "HSE06 band edges of Ge₄As₂Te₇ over the zone, without and with spin–orbit coupling, each started from r²SCAN, in our DFT code (13 atoms): 436 s on 16 vCPUs (Intel Xeon)."]}